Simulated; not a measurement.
{"property": "ideal tensile strength", "host": "AlAs", "host_structure": "zinc-blende", "load": "tension along [2 1 0]", "series": ["Ideal strengths of zinc-blende AlAs", "The ideal strength of zinc-blende crystals in tension along [2 1 0]"], "definition": "The crystal is stretched along [2 1 0], which is z, with its atoms and the other five stresses relaxed. The x axis is along [0 0 1]. The ideal strength is the first peak of the true stress against the engineering strain, along a path that keeps the cell's periodicity and the symmetry that the load leaves. It is an upper bound for a crystal with no defects, and real ones usually fail far below it.", "method": "r²SCAN, PBEsol and RPBE each relaxed the crystal and followed its own path, in VASP 6.6.1 (a patched build), in a cell of 2 atoms with 5,832 k-points and Gaussian smearing of 0.1 eV. All values are from plane waves to 600 eV and the PAW datasets Al and As_d. Stresses were corrected for the basis's Pulay stress. An optimiser of ours relaxed whatever the load's symmetry leaves free, until what was left should change the stress by about 1% or 0.02 GPa, though a point, even the peak, can be some 6% high where the crystal is about to give way. The highest point was then nudged, within that symmetry, and relaxed again more tightly. A fall of under 2% or 0.03 GPa isn't counted as a peak. The peak is the highest calculated point, so its strain can be off by half a step, and its stress can be about 2% low. HSE06 is a single point at r²SCAN's peak, on 125 k-points. Its stress is the slope of its energy along that path, with r²SCAN's change to the finer mesh added, so it only estimates its own peak. The runs had no spin, and at the highest stress a start from parallel moments found no lower state. r²SCAN's path was tested near its highest stress, and further back if it was unstable there. The test took the phonons by finite displacements (Phonopy), at the 16 wavevectors of a supercell of 32 atoms with 64 k-points, and long waves in every direction from the elastic constants under that stress. It misses instabilities at other wavevectors, and any that has healed by that strain. Wavevectors are in the conventional cell's reciprocal vectors. Gaps are those on the k-mesh. There is no spin–orbit coupling, zero-point motion or temperature.", "known_errors": "On the cases calculated so far, the main method missed its check against published measurements, most of them taken from abstracts or at second hand: the limit in tension should be at least the strength of the best whiskers, nanowires and sheets, and was 2.4 times that at the median of 31 axes. But it was over 10% below in 5, mostly fcc metals along [1 1 0], whose measurements are themselves doubtful. Over all, the order was right in 84% of the pairs whose measurements differ by over 30%. In a sample of cases, a finer k-mesh with less smearing moved most peaks by under 1%, but several metals' by up to 7%. Where a curve pauses, the mesh can also decide whether that pause counts as the first peak, and so change the value severalfold. Single points in a second code, our DFT code, on the same structures gave most peak stresses within 2%, and all over 1 GPa within 6%. Where PBEsol's peak was estimated in the same way as HSE06's, as a test, it missed that functional's own by 1% at the median, but by over 10% in a few cases.", "peak_stress_GPa": {"r2SCAN": 17.0, "PBEsol": 13.6, "RPBE": 14.3, "HSE06": 18.0}, "agreement": "The methods span 4.4 GPa, or 28% of their mean size.", "strain_at_the_peak_percent": {"r2SCAN": 27.5, "PBEsol": 21.0, "RPBE": 26.4}, "how_the_path_ends": {"r2SCAN, PBEsol and RPBE": "The stress passes through a smooth peak."}, "earlier_instability": "In r²SCAN no tested phonon or long wave is clearly unstable at a strain of 22.5%, where the stress is 97% of its highest.", "peak_stress_over_modulus_under_this_load_r2SCAN": 0.167, "unstrained_crystal": {"space_group": "F-43m (216)", "conventional_cell_to_which_the_indices_refer": {"r2SCAN": {"a_ang": 5.675}, "PBEsol": {"a_ang": 5.675}, "RPBE": {"a_ang": 5.769}}, "modulus_under_this_load_from_the_elastic_constants_r2SCAN_GPa": 102, "the_same_from_a_parabola_through_the_path's_first_three_points_r2SCAN_GPa": 105, "structure_r2SCAN": {"cell_ang": [[2.838, -2.538, 1.269], [2.838, 1.269, 2.538], [0.0, -1.269, 3.807]], "atoms_ang": ["Al 0.000 0.000 0.000", "As 1.419 -0.635 1.904"]}}, "path_r2SCAN": {"columns": ["strain_percent", "stress_GPa", "energy_meV_per_atom", "volume_change_percent", "strain_along_x_percent", "strain_along_y_percent", "the_Al–As_bond_that_stretches_most_ang", "gap_eV"], "rows": ["0.0 | 0.0 | 0.0 | 0.0 | 0.0 | 0.0 | 2.457 | 1.81", "1.0 | 1.03 | 0.7 | 0.5 | -0.4 | -0.1 | 2.464 | 1.76", "2.5 | 2.54 | 4.5 | 1.1 | -1.0 | -0.3 | 2.474 | 1.67", "5.0 | 5.04 | 17.8 | 2.3 | -2.0 | -0.6 | 2.493 | 1.49", "7.5 | 7.35 | 39.2 | 3.3 | -3.2 | -0.8 | 2.514 | 1.28", "10.0 | 9.56 | 68.0 | 4.5 | -4.3 | -0.8 | 2.539 | 1.08", "12.5 | 11.5 | 103.4 | 5.4 | -5.6 | -0.7 | 2.564 | 0.86", "15.0 | 13.1 | 144.4 | 6.3 | -7.0 | -0.6 | 2.592 | 0.67", "17.5 | 14.5 | 189.8 | 7.1 | -8.5 | -0.4 | 2.622 | 0.5", "20.0 | 15.6 | 238.4 | 7.9 | -10.0 | -0.1 | 2.654 | 0.35", "22.5 | 16.4 | 289.3 | 8.3 | -11.7 | 0.2 | 2.686 | 0.1", "25.0 | 16.9 | 341.3 | 8.5 | -13.6 | 0.4 | 2.718 | 0.0", "27.5 | 17.0 | 393.0 | 7.6 | -16.1 | 0.6 | 2.744 | 0.0", "30.0 | 16.9 | 443.0 | 6.5 | -18.5 | 0.5 | 2.772 | 0.0"]}, "tests_of_stability_r2SCAN": {"columns": ["strain_percent", "lowest_phonon", "stiffness_of_the_softest_long_wave_GPa"], "rows": ["22.5 | 2.05 THz at q = (0, 0.5, -0.5) | 6.7"]}, "path_PBEsol_strain_percent_and_stress_GPa": "0.0 0.01; 1.0 0.9; 2.5 2.26; 5.0 4.48; 7.5 6.6; 10.0 8.56; 12.5 10.3; 15.0 11.8; 17.5 12.9; 20.0 13.5; 21.0 13.6; 21.8 13.6; 22.5 13.4; 23.1 13.3; 23.8 13.1", "path_RPBE_strain_percent_and_stress_GPa": "0.0 0.0; 1.0 0.89; 2.5 2.23; 5.0 4.39; 7.5 6.42; 10.0 8.29; 12.5 9.93; 15.0 11.3; 17.5 12.5; 20.0 13.4; 22.5 14.0; 25.0 14.3; 26.4 14.3; 27.5 14.2; 28.7 14.1; 30.0 13.7", "at_the_highest_stress_r2SCAN": {"space_group": "C2 (5)", "stresses_xx_yy_zz_yz_xz_xy_GPa_tension_positive": [0.01, 0.02, 17.0, 0.0, 0.0, 0.0], "bonds_in_the_cell_with_their_lengths_unstrained_and_here_ang": ["2 Al–As: 2.46 to 2.74", "2 Al–As: 2.46 to 2.45"], "structure": {"cell_ang": [[2.382, -2.552, 1.786], [2.382, 1.276, 3.152], [0.0, -1.276, 4.938]], "atoms_ang": ["Al 0.089 0.000 0.000", "As 1.102 -0.638 2.469"]}}, "gaps_there_on_HSE06's_mesh_eV": {"HSE06": 0.14, "r2SCAN": 0.0}, "run_times": ["r²SCAN relaxation of the crystal, in VASP (2 atoms): 198 s on 16 vCPUs (AMD EPYC).", "r²SCAN relaxations along the path, in VASP, 4 runs (2 atoms): 873 to 2,335 s each on 16 vCPUs (AMD EPYC, Intel Xeon).", "r²SCAN single point at the peak, and a trial of moments, in VASP (2 atoms): 2,215 s on 16 vCPUs (Intel Xeon).", "HSE06 single point at the peak, in VASP (2 atoms): 307 s on 32 vCPUs (AMD EPYC).", "r²SCAN single point at the peak, in VASP (2 atoms): 19 s on 16 vCPUs (AMD EPYC).", "r²SCAN phonons and stiffness of the unstrained crystal, in VASP (32 atoms): 2,181 s on 32 vCPUs (AMD EPYC).", "r²SCAN phonons and stiffness of the strained crystal, in VASP (32 atoms): 7,925 s on 32 vCPUs (AMD EPYC).", "PBEsol relaxation of the crystal, in VASP (2 atoms): 16 s on 16 vCPUs (AMD EPYC).", "PBEsol relaxations along the path, in VASP, 2 runs (2 atoms): 830 to 1,247 s each on 16 vCPUs (AMD EPYC).", "RPBE relaxation of the crystal, in VASP (2 atoms): 34 s on 16 vCPUs (AMD EPYC).", "RPBE relaxations along the path, in VASP, 2 runs (2 atoms): 713 to 1,237 s each on 16 vCPUs (AMD EPYC, Intel Xeon)."]}